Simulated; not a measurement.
{"formula": "MoNi3P2", "space_group": "Pmc2_1", "property": "Bader charges", "method": {"name": "r²SCAN, with Bader's analysis of the density", "program": "our DFT code", "known_error": "In our tests on over 100 crystals, our DFT code's and VASP's mean charges of an element differed by 0.01 e in the median, and by about 0.3 e at most, in perchlorates, where our DFT code's match a calculation with all the electrons."}, "notes": ["Sites are numbered by element in the order of the structure's list, and are given only where an element's atoms differ by 0.05 e or more.", "A Bader charge is not an oxidation state: in a salt it's usually smaller, and in an alloy it also counts how the atoms share the space.", "Our own script averages the atoms' charges, and gives any maximum of the density on a bond between two like atoms of a non-metal or metalloid to those atoms.", "Electrons between the atoms, as in an electride, count as an atom's unless the density has a maximum there."], "structure": {"cell": {"a": 3.547, "b": 6.774, "c": 5.779}, "sites": [["Mo", "2a", 0, 0.0743, 0], ["Ni", "2a", 0, 0.327, 0.3918], ["Ni", "2b", 0.5, 0.1965, 0.6679], ["Ni", "2b", 0.5, 0.4055, 0.0618], ["P", "2a", 0, 0.3725, 0.7789], ["P", "2b", 0.5, 0.1304, 0.2905]], "relaxed_in": "r²SCAN", "starting_structure": "a guess, made by putting other elements into another crystal's structure, and relaxing or resizing it with learned potentials"}, "values": {"mean_charges_e": {"Mo": 0.85, "Ni": 0.14, "P": -0.63}, "charges_of_unlike_sites_e": {"Ni1": 0.09, "Ni2": 0.03, "Ni3": 0.29, "P1": -0.5, "P2": -0.76}, "mean_basin_volumes_Å3": {"Mo": 12.8, "Ni": 10.1, "P": 13.2}}, "ground_state": {"method": "r²SCAN", "program": "our DFT code", "energy_above_hull_meV_per_atom": 0, "magnetic_order": "none"}, "run_times": {"this_property": ["Our DFT code, r²SCAN single point with Bader charges (12 atoms, 600 k-points): 99 s on 4 vCPUs (AMD EPYC)."]}}